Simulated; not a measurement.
{"property": "local vibrational modes of a defect", "host": "bixbyite Y₂O₃", "formula": "Y2O3", "defect": "N on a site of O paired with N on a site of O", "symbol": "N_O–N_O", "charge": "+2", "space_group_of_the_host": "Ia-3", "series": ["Local modes of N on a site of O paired with another defect, in bixbyite Y₂O₃", "Local modes of N_O–N_O in bixbyite Y₂O₃, by charge", "Local modes of N_O–N_O(+2) across hosts"], "method": "Every value is calculated by DFT, and not measured, in the plane-wave PAW program VASP 6.6.1, and is in the meta-GGA r²SCAN unless it's under another method's name. The cell has 80 sites, on the lattice of r²SCAN in our DFT code, with one mean-value k-point, a cutoff of 500 eV and the PAW files N_GW_new, O_GW_new and Y_sv. Its charge has a uniform background, and its forces no correction for that. Each run began with a rough one in PBEsol, from neutral atoms, whose mismatch in charge can set off a BRMIX warning there. The form and spin that it starts from were the lowest at this charge in HSE06, in a search of many sites, shapes and spins in our DFT code, on an earlier build, in which this charge is stable for some Fermi levels. That leaves out states whose carrier spreads into the host's bands. Such a search misses a lower form in about 4% of cases. r²SCAN relaxed that start, and moved each light atom (N#2 and N#1) by ±0.02 Å along three axes. The other force constants began as the perfect supercell's in r²SCAN, with guessed springs for new bonds. Those that a local mode needs were then calculated, by further moves along it, until at least 95% of it lay along calculated moves. That analysis is by our own code. To compare methods, the screened hybrid HSE06 and the GGAs PBEsol and RPBE were each set to relax the defect in that cell, and to move it there along the highest of those modes, up to three (only the highest of a degenerate set), allowing for a small change in their shape. All keep that one lattice. Each method's own would change its values. There is no dispersion term, spin–orbit coupling, temperature or zero-point expansion of the lattice.", "lab_check": "For modes of heavier atoms, r²SCAN passed a check against 45 measured lines in semiconductors, with none in an oxide. It found no mode for one. Its harmonic values of the rest were 2.0% off on average and 9% at worst, and its changes between defects in one host were 8% off, with the right sign in 269 of the 270 that were over 3%. HSE06 was about 2% off, and PBEsol and RPBE 3 to 4% too low. Over both H and heavier atoms, 45 isotope shifts were 4.6% off. Most of the measured lines were read in abstracts, reviews and tables, and no mode in a gap of the host's bands was among them.", "known_error": "In 95 defects in oxides, nitrides and other crystals with wide gaps, a cell of about twice this size changed local modes by 0.5% on average and 2.6% at most, but for one that relaxed otherwise. A 2×2×2 k-mesh changed those of about 120 defects by 0.2% on average and 3% at most. Harder PAW files at 950 eV changed 115 defects' modes by 0.5% on average and 7% at most. Moving every atom changed three defects' by at most 0.2%. A mode near a band's edge can count as local in one cell and not in another, and one can be missed if it's weakly localised, above all in a gap, or if it lies mostly on a displaced neighbour. Under 1,000 cm⁻¹ HSE06's values, which come from its forces, are now and then rough. ", "definitions": "A local mode here lies outside the perfect crystal's phonon bands (over 1% above their top, or in a gap and 2.5% clear of them), and has at least 30% of its kinetic energy on the light atoms and their neighbours. The defect's other atoms may have modes of their own, which are given apart, and only where they were calculated and lie over 2% above the bands. The point group is that of the atoms within about 3 Å of the defect, to 0.05 Å. Modes that it makes degenerate are given as one, at their mean, since the cell's shape and its k-points can split them, and can lower the point group too. Wavenumbers are harmonic unless they're called anharmonic, and are for each element's commonest isotope. Whether a mode shows in infrared absorption or Raman scattering isn't calculated. A light atom's force constants and own wavenumbers are with every other atom held, along its three principal axes, and aren't lines of a spectrum. Its quartiles are those of the wavenumbers among which its kinetic energy along that axis is shared once all atoms move. Inside the host's bands these are rough, since they rest mostly on the perfect crystal's force constants, and are no sharp lines. A small v is a vacancy.", "structure_in_r²SCAN": {"shape": "One N lies 0.98 Å from a 4-fold site of O, with 1 N at 1.28 Å, 3 Y at 2.36 to 2.58 Å and 3 O at 2.89 to 3.03 Å. One N lies 0.98 Å from a 4-fold site of O, with 1 N at 1.28 Å, 3 Y at 2.36 to 2.58 Å and 3 O at 2.89 to 3.03 Å. Those two atoms are 1.28 Å apart.", "point_group": "C2", "atoms_Å": {"N#1": "0.000 0.000 0.000", "N#2": "-0.846 -0.955 0.000", "Y#3": "-0.422 -0.477 -2.270", "Y#4": "-0.490 2.238 1.123", "Y#5": "-0.356 -3.194 1.123", "Y#6": "-3.148 -0.736 1.135", "Y#7": "2.303 -0.219 1.134"}, "largest_force_left_eV/Å": 0.006}, "electrons_in_r²SCAN": {"net_spin_μB": 2, "moments_in_the_atoms'_spheres_μB": {"N#1": 0.59, "N#2": 0.59, "Y#3": 0.1}, "least_gap_within_one_spin_at_the_k_point_eV": 3.06, "energies_of_other_net_spins_above_it_unrelaxed_eV": {"0 μB, with every electron paired (opposed spins weren't tried, and may lie lower)": 0.8, "4 μB": 4.96}}, "top_of_the_host's_phonon_bands_in_r²SCAN": "619 cm⁻¹, from the force constants of a perfect cell of 160 sites. Those lack the long-range field of the longest longitudinal optical waves, which may lie higher, or in a gap. Without that field a gap among the optical bands can also close, and a mode in it then isn't listed.", "local_modes": [{"r²SCAN_wavenumber_cm⁻¹": 1438, "degeneracy": 1, "lies": "132% above the host's phonon bands", "motion": "It mainly stretches N#1–N#2.", "shares_of_its_kinetic_energy": {"N#1": 0.5, "N#2": 0.5}, "moves_for_a_longest_of_1": {"N#1": "0.66 0.75 0.03", "N#2": "-0.66 -0.75 0.03"}, "changes_of_bonds_with_those_moves": {"N#1–N#2": 2.0, "N#2–Y#3": 0.3, "N#2–Y#5": -0.55, "N#2–Y#6": -0.54, "N#1–Y#3": 0.3, "N#1–Y#4": -0.55, "N#1–Y#7": -0.54}, "direction_of_N#2's_move": "4° from a ⟨110⟩ direction", "isotopes_in_r²SCAN": [{"change": "¹⁵N in place of ¹⁴N at N#2 and N#1", "wavenumber_cm⁻¹": 1390, "shift_cm⁻¹": -48.6}], "by_method_cm⁻¹": {"r²SCAN": 1438, "HSE06": 1510, "PBEsol": 1429, "RPBE": 1407}, "methods'_range_as_%_of_their_mean": 7.1}], "light_atoms_in_r²SCAN": [{"atom": "N#2", "neighbours_Å": {"N#1": 1.276, "Y#3": 2.358, "Y#5": 2.552, "Y#6": 2.576}, "principal_axes": [{"axis": "-0.66 -0.75 0.06", "force_constant_eV/Å²": 54.5, "own_wavenumber_cm⁻¹": 1029, "quartiles_cm⁻¹": [160, 610, 1440]}, {"axis": "0.02 0.06 1.00", "force_constant_eV/Å²": 7.94, "own_wavenumber_cm⁻¹": 393, "quartiles_cm⁻¹": [370, 410, 430]}, {"axis": "-0.75 0.66 -0.02", "force_constant_eV/Å²": 2.96, "own_wavenumber_cm⁻¹": 240, "quartiles_cm⁻¹": [220, 230, 230]}]}, {"atom": "N#1", "neighbours_Å": {"N#2": 1.276, "Y#3": 2.358, "Y#4": 2.552, "Y#7": 2.576}, "principal_axes": [{"axis": "-0.66 -0.75 -0.06", "force_constant_eV/Å²": 54.5, "own_wavenumber_cm⁻¹": 1029, "quartiles_cm⁻¹": [160, 610, 1440]}, {"axis": "-0.02 -0.06 1.00", "force_constant_eV/Å²": 7.94, "own_wavenumber_cm⁻¹": 393, "quartiles_cm⁻¹": [370, 410, 430]}, {"axis": "-0.75 0.66 0.02", "force_constant_eV/Å²": 2.95, "own_wavenumber_cm⁻¹": 239, "quartiles_cm⁻¹": [220, 230, 230]}]}], "bonds_by_method_Å": {"N#1–N#2": {"r²SCAN": 1.276, "HSE06": 1.267, "PBEsol": 1.276, "RPBE": 1.284}}, "host_crystal": {"primitive_cell_Å": ["5.3045 5.3045 5.3045", "5.3045 -5.3045 -5.3045", "-5.3045 5.3045 -5.3045"], "supercell_matrices": {"80 sites": [[1, 0, 1], [0, 1, 1], [-1, -1, 0]]}}, "run_times": ["r²SCAN relaxation, force constants and local modes, in VASP, in the small cell (80 atoms): 1,493 s on 32 vCPUs (AMD EPYC).", "HSE06 relaxation and displacements, in VASP, in the small cell (80 atoms): 4,182 s on 32 vCPUs (AMD EPYC).", "PBEsol relaxation and displacements, in VASP, in the small cell (80 atoms): 1,099 s on 16 vCPUs (AMD EPYC).", "RPBE relaxation and displacements, in VASP, in the small cell (80 atoms): 989 s on 16 vCPUs (Intel Xeon).", "r²SCAN single point at another spin, in VASP, in the small cell, 2 runs (80 atoms): 153 to 370 s each on 16 vCPUs (AMD EPYC)."]}